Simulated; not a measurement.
{"subject": "a clean grain boundary", "material": "TaC (rock salt)", "boundary": "Σ59 (553)[1-10] symmetric tilt boundary", "method": "Plane-wave PAW DFT in our DFT code, at 0 K, without vibrations or spin–orbit coupling. The cell is a periodic bicrystal of 84 atoms, with two equivalent boundaries about 12 Å apart. r²SCAN relaxed its atoms (to 0.01 eV/Å, from a shaken start in place of the program's test for saddles) and its third vector, with the other two held at r²SCAN's bulk lattice. The boundary's energy is the bicrystal's excess over the perfect crystal, on the same k-points in the plane. The work of separation is the energy to part one boundary into two faces in 2 times its repeat, so it has no plastic work and no larger reconstruction. The faces are as the cut leaves them, and may keep part of the boundary. They may also be rough, or rebuild within that repeat as they relax. r²SCAN relaxed the faces on a coarser mesh, and their energy is on one as fine as the bicrystal's. The values in PBEsol and RPBE are single points on r²SCAN's structures, scaled evenly to each method's own bulk volume. The bicrystal's mesh has 88 k-points, a Gaussian smearing of 0.15 eV is extrapolated to none, and the smooth cutoff's middle is 450 eV in r²SCAN, 450 eV in PBEsol and 450 eV in RPBE. The search for lower electronic states was on for these energies.", "search": "Potentials only proposed the structures. 1,069 trials, many with annealing, varied the grains' slide and the boundary's number of atoms, in repeats of up to 2 coincidence cells, at the crystal's own composition. Most ran on the learned potential NEP89, and the learned potential PET-MAD ranked the best. The first two searches, which were independent, ended on the same energy. r²SCAN relaxed 5 candidates, and this is the lowest that ended soundly, or the simplest within 0.003 J/m² plus 0.7% of it. The cut is the weaker in r²SCAN of the two weakest that the potential found in 756 trials, in the boundary's own repeat and a larger one. It tried flat and wavy cuts, and others from annealing which side each atom goes to, on a fitted count of broken bonds.", "lab_check": "Our energies of conducting compounds' boundaries have no lab check, as we found no usable measurement.", "our_tests": "These are of samples from all our crystals. Of 62 boundaries searched again, about three times as long and from other seeds, 4 fell by 3 to 5% in energy and no other by over 1%. In 30, grains 1.7 times as thick changed the energy by 1.3% on average (at most 6.5%), and the excess volume by 0.03 Å (10% of its mean). Relaxing 13 again, with no symmetry and the program's own tolerances and test for saddles, left 12 within 0.5%, while one grain of the other transformed. On six, VASP's r²SCAN was within 3% of our DFT code's in the work of separation, and in the energy within 4%, or 0.003 J/m² for a twin of 0.02.", "doubts": ["Its work of separation is an upper bound, as a larger repeat or a further search may find a weaker cut.", "Some of these results are doubtful; see the notes after them."], "geometry": {"relation": "The upper grain is the lower one turned by 180° about the boundary's normal.", "disorientation_deg": 46.0, "lower_grain's_directions": {"x": "[1-10]", "y": "[3 3 -10]"}, "r²SCAN_lattice_constants_A": [4.462, 4.462, 4.462], "in_series": ["symmetric tilt about [1-10], at 134.0° (the tilt angle, which is 0° on (001))"]}, "boundary_energy_J_m2": {"r²SCAN": 2.18, "PBEsol": 2.246, "RPBE": 2.014}, "work_of_separation_J_m2": {"r²SCAN": 4.55, "PBEsol": 4.94, "RPBE": 3.76}, "agreement": "The methods agree on the sign of the boundary's energy, and span 11% of r²SCAN's value. The methods agree on the sign of the work of separation, and span 26% of r²SCAN's value.", "r²SCAN_plain_faces": {"about": "r²SCAN relaxed the perfect crystal's slab, 14 Å thick or more and in its smallest repeat, at the flat cut on this plane that the potential found weakest. Where the grains' planes differ, it's the mean of their two slabs. They weren't rebuilt, and here lie well above the faces that the boundary's own cut leaves. The work to those faces is the work of that cleaving less the boundary's energy.", "work_of_cleaving_the_perfect_crystal_J_m2": 7.5, "work_of_separation_to_those_faces_J_m2": 5.32}, "r²SCAN_form": {"about": "A bond joins unlike atoms within 2.79 Å, so any between like atoms go uncounted. An atom is disturbed if its nearest shells, of twelve or more atoms, lie, as a root mean square, over a tenth of the shortest bond from their places in either grain. A hole's radius is the distance from its middle to the nearest nucleus. Counts are for one boundary.", "excess_volume_A3_per_A2": 0.29, "repeat_in_coincidence_cells": 1, "repeat's_area_A2": 38.2, "the_boundary's_plane_is": "a mirror", "disturbed_atoms_per_nm2": 44.5, "net_bonds_missing_per_nm2": 10.5, "bonds_cut_in_separation_per_nm2": 31.4, "shortest_distances_A": {"bicrystal": {"C–C": 1.46, "C–Ta": 2.09, "Ta–Ta": 2.63}, "bulk": {"C–C": 3.16, "C–Ta": 2.23, "Ta–Ta": 3.16}}, "roomiest_hole's_radius_A": {"bicrystal": 2.14, "bulk": 1.93}}, "r²SCAN_sites": {"about": "The 12 most disturbed of the boundary's unlike sites, and then the bulk's.", "columns": ["element", "height_over_the_boundary_A", "in_each_repeat", "bonds", "shortest_bond_A", "mean_bond_A", "voronoi_volume_A3", "bader_charge_e"], "rows": [["Ta", 0.0, 1, 6, 2.18, 2.18, 11.3, 1.84], ["C", 0.0, 1, 6, 2.31, 2.33, 13.0, -1.85], ["Ta", 0.0, 1, 6, 2.32, 2.4, 13.9, 1.65], ["Ta", 1.31, 2, 4, 2.09, 2.16, 13.6, 1.37], ["C", 0.73, 2, 4, 2.18, 2.23, 10.9, -1.24], ["C", 1.73, 2, 6, 2.09, 2.31, 12.2, -1.92], ["Ta", 1.53, 2, 6, 2.23, 2.27, 11.6, 1.98], ["C", 1.35, 2, 6, 2.17, 2.23, 10.9, -1.93], ["C", 2.53, 2, 6, 2.1, 2.18, 10.5, -2.02], ["Ta", 2.24, 2, 6, 2.17, 2.24, 11.1, 1.98], ["Ta", 2.7, 2, 6, 2.17, 2.22, 10.9, 2.05], ["Ta", 3.37, 2, 6, 2.19, 2.27, 11.6, 1.9], ["Ta", "bulk", null, 6, 2.23, 2.23, 11.1, 2.01], ["C", "bulk", null, 6, 2.23, 2.23, 11.1, -2.01]]}, "r²SCAN_other_forms": [{"repeat_in_coincidence_cells": 1, "boundary_energy_J_m2": 2.297, "excess_volume_A3_per_A2": 0.45}, {"repeat_in_coincidence_cells": 1, "boundary_energy_J_m2": 2.376, "excess_volume_A3_per_A2": 0.37}], "r²SCAN_structure": {"about": "The relaxed bicrystal, in Cartesian Å. One boundary lies at z = 12.48, and the other at about 0.", "cell": [[3.155, 0.0, 0.0], [1.578, 12.117, 0.0], [0.0, 0.0, 24.968]], "atoms": ["C 3.16 2.14 0.00", "Ta 1.58 6.97 0.00", "Ta 3.16 9.55 0.00", "C 1.58 4.91 0.73", "Ta 3.16 0.17 1.31", "C 3.16 7.66 1.35", "Ta 1.58 2.84 1.53", "C 1.58 10.24 1.73", "Ta 3.16 5.51 2.24", "C 1.58 0.84 2.53", "Ta 1.58 8.28 2.70", "C 3.16 3.48 3.03", "Ta 3.16 10.85 3.37", "C 1.58 6.17 3.62", "Ta 3.16 1.49 3.92", "C 3.16 8.82 4.20", "Ta 1.58 4.10 4.50", "C 1.58 11.50 4.80", "Ta 3.16 6.77 5.05", "C 1.58 2.06 5.40", "Ta 1.58 9.42 5.65", "C 3.16 4.73 5.95", "Ta 1.58 0.00 6.24", "C 1.58 7.38 6.53", "Ta 3.16 2.70 6.83", "C 3.16 10.06 7.09", "Ta 1.58 5.35 7.43", "C 3.16 0.62 7.68", "Ta 3.16 8.02 7.98", "C 1.58 3.29 8.29", "Ta 1.58 10.63 8.56", "C 3.16 5.95 8.87", "Ta 1.58 1.26 9.11", "C 1.58 8.63 9.46", "Ta 3.16 3.83 9.79", "C 3.16 11.28 9.96", "Ta 1.58 6.61 10.24", "C 3.16 1.88 10.75", "Ta 3.16 9.28 10.95", "C 1.58 4.46 11.14", "Ta 1.58 11.95 11.17", "C 3.16 7.20 11.76", "C 1.58 9.98 12.48", "Ta 3.16 5.14 12.48", "Ta 1.58 2.57 12.48", "C 3.16 7.20 13.21", "Ta 1.58 11.95 13.80", "C 1.58 4.46 13.83", "Ta 3.16 9.28 14.02", "C 3.16 1.88 14.22", "Ta 1.58 6.61 14.72", "C 3.16 11.28 15.01", "Ta 3.16 3.83 15.18", "C 1.58 8.63 15.51", "Ta 1.58 1.26 15.86", "C 3.16 5.95 16.10", "Ta 1.58 10.63 16.40", "C 1.58 3.29 16.68", "Ta 3.16 8.02 16.98", "C 3.16 0.62 17.29", "Ta 1.58 5.35 17.54", "C 3.16 10.06 17.88", "Ta 3.16 2.70 18.13", "C 1.58 7.38 18.43", "Ta 1.58 0.00 18.73", "C 3.16 4.73 19.02", "Ta 1.58 9.42 19.32", "C 1.58 2.06 19.57", "Ta 3.16 6.77 19.92", "C 1.58 11.50 20.16", "Ta 1.58 4.10 20.47", "C 3.16 8.82 20.77", "Ta 3.16 1.49 21.05", "C 1.58 6.17 21.35", "Ta 3.16 10.85 21.60", "C 3.16 3.48 21.94", "Ta 1.58 8.28 22.27", "C 1.58 0.84 22.44", "Ta 3.16 5.51 22.73", "C 1.58 10.24 23.24", "Ta 1.58 2.84 23.43", "C 3.16 7.66 23.62", "Ta 3.16 0.17 23.65", "C 1.58 4.91 24.24"]}, "notes_on_the_results": {"doubts": ["In PBEsol and RPBE the cleaved cell is spin-polarised."]}, "run_times": ["search for the boundary's low forms, on the learned potential NEP89 (in LAMMPS) and the learned potential PET-MAD, 2 runs: 908 to 995 s each on 16 vCPUs (AMD EPYC).", "r²SCAN relaxation of the bulk, in our DFT code (2 atoms): 16 s on 16 vCPUs (AMD EPYC).", "r²SCAN relaxation of one form of the boundary, with single points of it and of the perfect crystal, in our DFT code, 4 runs (84 to 88 atoms): 637 to 1,358 s each on 16 vCPUs (AMD EPYC, Intel Xeon).", "r²SCAN relaxation of one form of the boundary, with single points of it and of the perfect crystal, in our DFT code (164 atoms): 1,187 s on 32 vCPUs (Intel Xeon).", "r²SCAN single points of the bicrystal and the perfect crystal, in our DFT code (84 atoms): 1,686 s on 16 vCPUs (Intel Xeon).", "search for the weakest cut, on the learned potential PET-MAD, 2 runs (84 to 168 atoms): 67 to 246 s each on 16 vCPUs (AMD EPYC, Intel Xeon).", "r²SCAN relaxation and single point of the cleaved cell, in our DFT code, in which at least one calculation stopped for want of memory, 2 runs (84 atoms): 1,206 to 3,342 s each on 16 vCPUs (AMD EPYC, Intel Xeon).", "r²SCAN relaxation and single point of the cleaved cell, in our DFT code, 5 runs (50 to 168 atoms): 95 to 563 s each on one H100.", "search for the weakest cut, by annealing on broken bonds and then on the learned potential PET-MAD, 2 runs (84 to 168 atoms): 153 to 650 s each on 16 vCPUs (AMD EPYC).", "PBEsol relaxation of the bulk, in our DFT code (2 atoms): 16 s on 16 vCPUs (AMD EPYC).", "PBEsol single points of the bicrystal and the perfect crystal, in our DFT code (84 atoms): 36 s on one H100.", "PBEsol single point of the cleaved cell, in our DFT code (168 atoms): 173 s on one H100.", "RPBE relaxation of the bulk, in our DFT code (2 atoms): 18 s on 16 vCPUs (AMD EPYC).", "RPBE single points of the bicrystal and the perfect crystal, in our DFT code (84 atoms): 57 s on one H100.", "RPBE single point of the cleaved cell, in our DFT code (168 atoms): 113 s on one H100.", "r²SCAN single points of the bicrystal and the perfect crystal, in our DFT code, 2 runs (84 to 88 atoms): 91 to 92 s each on one H100.", "search for the perfect crystal's weakest flat cut, on the learned potential PET-MAD (50 atoms): 25 s on 8 vCPUs (Intel Xeon)."]}